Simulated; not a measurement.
{"property": "wetting of a surface by a metal: the energies of its first pseudomorphic layers", "metal": "Au", "substrate": "Pt(100)", "series": ["Whole layers on Pt(100), by the metal", "Whole layers of Au, by the substrate"], "slab": "The slab was cut from the bulk crystal, and its lowest 2 atoms are held. Its cell has 9 atoms.", "method": "Plane-wave PAW DFT, with a dipole correction, a 17×17 k-mesh and 0.15 eV of Gaussian smearing, from which the energies are extrapolated to none. r²SCAN+rVV10 (cutoff 570 eV) chose the structures. PBEsol (420 eV), rev-vdW-DF2 (420 eV) and RPBE (420 eV) relaxed those again wherever they give a value, with no wider search. Each of these has its own lattice constant. In the DFT code each final energy had a search for lower electronic states with collinear spins, which doesn't try every magnetic order. There is no spin–orbit, zero-point or thermal term, and no vibrations were calculated. The free atom is in each method's lowest state, which needn't be the real atom's.", "search": "Each layer has one atom in the face's smallest cell. It was relaxed from each deep hollow of the best stack so far. Each method then relaxed the best again from a shifted start with no symmetry, while the other places may be saddles. The buried layer began as the first, with its atom and the substrate's top one swapped. The face's smallest cell allows nothing with a longer period, such as a slightly denser or looser layer, a dislocation, a ripple, or an alloy or antiferromagnetic order within a layer, any of which could lie lower. The clean face is unreconstructed too, which favours wetting where the real one reconstructs.", "definitions": "A layer's energy is the best stack's with it less the best without it, for each atom, over the unstrained bulk metal. If the first is negative, a whole layer is lower than large islands on this bare surface, so the metal wets it in equilibrium. If it's positive, this pseudomorphic layer alone doesn't wet.", "known_errors": "This method missed our own mark against measurements. In r²SCAN+rVV10 the first layer's sign gave the observed growth in 29 of 35 pairs, and wrongly said 'wets' in 1 and 'does not wet' in 5, while guessing that metals alone are wetted gets 29. Most of the latter misses are cobalt's. Real growth needn't be in equilibrium, and no nitride or carbide was among those pairs. On twelve of their own faces, metals' layers, which should be zero, were within 0.04 eV of it (about 1% of their cohesive energies). The smallest cell can hold a layer that isn't stable. Growing a stack layer by layer can miss a lower one. ", "doubts": ["Some of these results are doubtful; see the notes after them."], "layers'_energies_over_the_bulk_metal_eV": {"layer 1": {"r²SCAN+rVV10": -0.43, "PBEsol": -0.42, "rev-vdW-DF2": -0.41, "RPBE": -0.39}, "layer 2": {"r²SCAN+rVV10": -0.04, "PBEsol": -0.03, "rev-vdW-DF2": -0.04, "RPBE": -0.03}, "layer 3": {"r²SCAN+rVV10": 0.0, "PBEsol": 0.0, "rev-vdW-DF2": 0.0, "RPBE": 0.01}}, "agreement_on_the_sign": {"layer 1": "all 4 methods agree", "layer 2": "too close to tell, as a value is within 0.04 eV of zero", "layer 3": "too close to tell, as a value is within 0.04 eV of zero"}, "first_layer's_change_of_the_surface_energy_J_per_m2": {"r²SCAN+rVV10": -0.89, "PBEsol": -0.89, "rev-vdW-DF2": -0.84, "RPBE": -0.79}, "first_layer's_binding_against_free_atoms_eV": {"r²SCAN+rVV10": 4.25, "PBEsol": 4.16, "rev-vdW-DF2": 3.78, "RPBE": 2.85}, "first_layer_buried_under_the_substrate's_top_layer_over_lying_on_it_eV": {"r²SCAN+rVV10": 0.63, "PBEsol": 0.64, "rev-vdW-DF2": 0.6, "RPBE": 0.59}, "free_atom's_unpaired_electrons": {"r²SCAN+rVV10": 1.0, "PBEsol": 1.0, "rev-vdW-DF2": 1.0, "RPBE": 1.0}, "bulk_metal_cohesive_energy_eV": {"r²SCAN+rVV10": 3.82, "PBEsol": 3.73, "rev-vdW-DF2": 3.37, "RPBE": 2.46}, "in_r²SCAN+rVV10": {"surface_cell_ang": [[2.776, 0.0], [0.0, 2.776]], "bulk_metal": "fcc, with a = 4.101 Å", "principal_strains_of_the_layers_percent": {"against its own fcc (100)": [-4.3, -4.3]}, "clean_slab": {"work_function_eV": 5.81}, "with 1 layer": {"neighbours_beneath_from_the_first_layer_up": ["4 Pt at 2.86 Å, and straight above Pt at a depth of 4.05 Å"], "bader_charges_from_the_first_layer_up_e": [-0.01], "Hirshfeld_moments_from_the_first_layer_up_muB": [0.0], "top_layer's_d_band_centre_within_-10_to_8_eV_of_the_Fermi_level_eV": -3.45, "work_function_eV": 5.36, "atoms_ang": ["Pt 0.000 0.000 2.000", "Pt 1.388 1.388 3.963", "Pt -0.001 -0.001 5.909", "Pt 1.387 1.387 7.871", "Pt -0.002 -0.002 9.840", "Pt 1.386 1.386 11.806", "Pt -0.002 -0.002 13.767", "Pt 1.386 1.386 15.721", "Pt -0.002 -0.002 17.683", "Au 1.386 1.386 19.768"]}, "with 2 layers": {"neighbours_beneath_from_the_first_layer_up": ["4 Pt at 2.88 Å, and straight above Pt at a depth of 4.06 Å", "4 Au at 2.93 Å, and straight above Pt at a depth of 4.28 Å"], "bader_charges_from_the_first_layer_up_e": [0.05, -0.03], "Hirshfeld_moments_from_the_first_layer_up_muB": [0.0, 0.0], "top_layer's_d_band_centre_within_-10_to_8_eV_of_the_Fermi_level_eV": -3.57, "work_function_eV": 5.26, "atoms_ang": ["Pt 0.000 0.000 2.000", "Pt 1.388 1.388 3.963", "Pt 0.000 0.000 5.913", "Pt 1.388 1.388 7.878", "Pt 0.000 0.000 9.848", "Pt 1.388 1.388 11.814", "Pt 0.000 0.000 13.775", "Pt 1.388 1.388 15.734", "Pt 0.000 0.000 17.695", "Au 1.388 1.388 19.796", "Au 2.776 2.776 21.972"]}, "with 3 layers": {"neighbours_beneath_from_the_first_layer_up": ["4 Pt at 2.87 Å, and straight above Pt at a depth of 4.06 Å", "4 Au at 2.94 Å, and straight above Pt at a depth of 4.28 Å", "4 Au at 2.93 Å, and straight above Au at a depth of 4.37 Å"], "bader_charges_from_the_first_layer_up_e": [0.03, 0.04, -0.04], "Hirshfeld_moments_from_the_first_layer_up_muB": [0.0, 0.0, 0.0], "top_layer's_d_band_centre_within_-10_to_8_eV_of_the_Fermi_level_eV": -3.63, "work_function_eV": 5.25, "atoms_ang": ["Pt 0.000 0.000 2.000", "Pt 1.388 1.388 3.963", "Pt 0.000 0.000 5.913", "Pt 1.388 1.388 7.878", "Pt 0.000 0.000 9.847", "Pt 1.387 1.387 11.812", "Pt -0.001 -0.001 13.772", "Pt 1.387 1.387 15.731", "Pt 0.000 0.000 17.697", "Au 1.388 1.388 19.790", "Au 2.776 2.776 21.976", "Au 4.164 4.164 24.157"]}, "with the buried layer": {"top_atoms_ang": ["Pt -0.001 -0.001 13.761", "Pt 1.387 1.387 15.718", "Au -0.001 -0.001 17.808", "Pt 1.387 1.387 19.860"]}}, "notes_on_the_results": {"doubts": ["The program questioned the state or energy of the stack of 3 in r²SCAN+rVV10 (unconfirmed_state)."]}, "run_times": ["r²SCAN+rVV10 relaxation of a bulk metal in the DFT code, 2 runs (1 atoms): 10 to 11 s each on 8 vCPUs (AMD EPYC).", "r²SCAN+rVV10 relaxation of a clean slab (9 atoms): 249 s on 16 vCPUs (AMD EPYC).", "r²SCAN+rVV10 relaxation of whole layers, with the search for lower states, in the DFT code, 4 runs (10 to 12 atoms): 534 to 737 s each on 8 vCPUs (AMD EPYC).", "r²SCAN+rVV10 relaxation of whole layers from a shifted start, with no symmetry, in the DFT code, 8 runs (10 to 12 atoms): 165 to 444 s each on 8 vCPUs (AMD EPYC).", "PBEsol relaxation of a bulk metal in the DFT code, 2 runs (1 atoms): 7 s each on 8 vCPUs (AMD EPYC).", "PBEsol relaxation of a clean slab (9 atoms): 7 s on 16 vCPUs (AMD EPYC).", "PBEsol relaxation of whole layers, with the search for lower states, in the DFT code, 4 runs (10 to 12 atoms): 79 to 152 s each on 8 vCPUs (AMD EPYC).", "PBEsol relaxation of whole layers from a shifted start, with no symmetry, in the DFT code, 4 runs (10 to 12 atoms): 52 to 165 s each on 8 vCPUs (AMD EPYC).", "rev-vdW-DF2 relaxation of a bulk metal in the DFT code, 2 runs (1 atoms): 7 to 9 s each on 8 vCPUs (AMD EPYC).", "rev-vdW-DF2 relaxation of a clean slab (9 atoms): 7 s on 16 vCPUs (AMD EPYC).", "rev-vdW-DF2 relaxation of whole layers, with the search for lower states, in the DFT code, 4 runs (10 to 12 atoms): 86 to 122 s each on 8 vCPUs (AMD EPYC).", "rev-vdW-DF2 relaxation of whole layers from a shifted start, with no symmetry, in the DFT code, 4 runs (10 to 12 atoms): 46 to 144 s each on 8 vCPUs (AMD EPYC).", "RPBE relaxation of a bulk metal in the DFT code, 2 runs (1 atoms): 7 to 8 s each on 8 vCPUs (AMD EPYC).", "RPBE relaxation of a clean slab (9 atoms): 8 s on 16 vCPUs (AMD EPYC).", "RPBE relaxation of whole layers, with the search for lower states, in the DFT code, 4 runs (10 to 12 atoms): 80 to 134 s each on 8 vCPUs (AMD EPYC).", "RPBE relaxation of whole layers from a shifted start, with no symmetry, in the DFT code, 4 runs (10 to 12 atoms): 50 to 125 s each on 8 vCPUs (AMD EPYC).", "r²SCAN+rVV10 single point of a clean slab, with the search for lower states, in the DFT code (9 atoms): 249 s on 16 vCPUs (AMD EPYC).", "r²SCAN+rVV10 states of a free atom in the DFT code (1 atoms): 41 s on 8 vCPUs (AMD EPYC).", "PBEsol single point of a clean slab, with the search for lower states, in the DFT code (9 atoms): 45 s on 16 vCPUs (AMD EPYC).", "PBEsol states of a free atom in the DFT code (1 atoms): 10 s on 8 vCPUs (AMD EPYC).", "rev-vdW-DF2 single point of a clean slab, with the search for lower states, in the DFT code (9 atoms): 49 s on 16 vCPUs (AMD EPYC).", "rev-vdW-DF2 states of a free atom in the DFT code (1 atoms): 17 s on 8 vCPUs (AMD EPYC).", "RPBE single point of a clean slab, with the search for lower states, in the DFT code (9 atoms): 49 s on 16 vCPUs (AMD EPYC).", "RPBE states of a free atom in the DFT code (1 atoms): 9 s on 8 vCPUs (AMD EPYC)."]}